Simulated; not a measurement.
{"formula": "Ga2SnS4", "space_group": "Cccm", "property": "orbital make-up of the electronic states", "method": {"name": "r²SCAN, with Löwdin's projections of the states", "program": "our DFT code", "known_error": "In our tests on 61 crystals, our DFT code and VASP agreed within 0.05 eV on a centre and 1 point on a share nine times in ten, but another choice of orbitals often changes a share by 10 to 60% of itself, and typically moves a centre by 0.1 eV, or by 0.3 for an early metal's d and 0.7 for a metal's p."}, "notes": ["Our DFT code projects the states on free atoms' orbitals, made orthogonal by Löwdin's method, and our own script averages over energy, so counts and shares are approximate.", "A shell's centre is the mean energy of the middle 80% of its filled states, over all its element's atoms, and its marks are the means around their 10% and 90% points. Its count includes its share of the bonds, so a formally empty shell has one too.", "Energies are from the valence-band top, and states are counted down to −17 eV. A shell may have gaps between its marks, so its centre is a mean and needn't be a level. Weight in a distant band can pull a mark far out, and the centre too.", "The shares of the highest filled and the lowest empty state are means over any states that are degenerate with them. Those within 0.3 eV can differ, since a flatter band nearby can outweigh that state.", "The rest of the states lies in shells that aren't named, such as most elements' outer s, or in no orbital, as between the atoms.", "These states are calculated without spin–orbit coupling, which would split Sn 5p.", "The remaining notes are on the crystal's structure and ground state.", "The gap in r²SCAN is typically 20 to 30% too narrow, by our tests."], "structure": {"cell": {"a": 6.02, "b": 10.292, "c": 10.336}, "sites": [["Sn", "4a", 0, 0, 0.25], ["Ga", "8l", 0.0015, 0.2644, 0], ["S", "8k", 0.25, 0.25, 0.1674], ["S", "8l", 0.2295, 0.9166, 0]], "relaxed_in": "r²SCAN", "starting_structure": "a guess, made by putting other elements into a structure that a learned potential had relaxed, and scaling its cell"}, "values": {"filled_shells": {"Sn 5s": {"electrons_per_atom": 1.9, "centre_eV": -5.32, "lower_mark_eV": -7.2, "upper_mark_eV": -0.7}, "Sn 5p": {"electrons_per_atom": 1.4, "centre_eV": null, "lower_mark_eV": null, "upper_mark_eV": -1.7}, "Ga 4s": {"electrons_per_atom": 0.9, "centre_eV": -7.65, "lower_mark_eV": -14.0, "upper_mark_eV": -4.3}, "Ga 4p": {"electrons_per_atom": 1.7, "centre_eV": null, "lower_mark_eV": null, "upper_mark_eV": -2.1}, "S 3p": {"electrons_per_atom": 4.6, "centre_eV": -2.78, "lower_mark_eV": -5.9, "upper_mark_eV": -1.1}}, "shares_within_0.3_eV_of_the_valence_band_top_percent": {"S 3p": 65, "Sn 5s": 30, "Sn 5p": 2, "Ga 4p": 1, "the rest": 2}, "shares_within_0.3_eV_of_the_conduction_band_bottom_percent": {"Sn 5p": 55, "Ga 4s": 13, "S 3p": 13, "Ga 4p": 6, "the rest": 14}, "shares_of_the_highest_filled_state_percent": {"S 3p": 65, "Sn 5s": 33, "the rest": 2}, "shares_of_the_lowest_empty_state_percent": {"Sn 5p": 49, "Ga 4s": 18, "S 3p": 12, "Ga 4p": 6, "the rest": 14}}, "ground_state": {"method": "r²SCAN", "program": "our DFT code", "energy_above_hull_meV_per_atom": 49, "magnetic_order": "none"}, "notes_on_the_results": {"notes": ["Part of Sn 5p lies far down, among the s bands, which pull its lower mark down to −11.4 eV, and can pull its centre too, which comes out at −3.87 eV, so neither is given as a value.", "Part of Ga 4p lies far down, among the s bands, which pull its lower mark down to −13.4 eV, and can pull its centre too, which comes out at −6.78 eV, so neither is given as a value."]}, "run_times": {"this_property": ["Our DFT code, r²SCAN single point with density of states (14 atoms, 75 k-points, 726-point k-mesh for the density of states): 22 s on 16 vCPUs (AMD EPYC)."]}}